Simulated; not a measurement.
{"formula": "Fr2NaCmBr6", "space_group": "Fm-3m", "property": "magnetic ground state among collinear orders", "method": {"name": "r²SCAN+rVV10", "program": "dft", "known_error": "On compounds of Ce, Yb and the actinides in our tests, it told rightly whether a magnet has a net moment or is an antiferromagnet in 29 of 41, and gave moments to 30 of 43 that have no magnetic order."}, "notes": ["The moments are spins alone, and a site's is that within a sphere whose radius is about 0.4 of its atom's shortest bond.", "The values with spin–orbit coupling rest on a further run, with no atom moved and the spins started along c. All the others leave it out.", "Nearly all the compounds of Cm and Fr from which the hull is built are copies of like elements' compounds, so a missing competing phase is likelier than usual.", "The gap of a halide in r²SCAN+rVV10 is typically 25 to 35% too narrow, by our tests.", "With spin–orbit coupling a gap in r²SCAN+rVV10 is usually too narrow, so it needn't be nearer the real one than the gap without."], "caution": "Some of these results are doubtful; see the notes after them.", "structure": {"cell": {"a": 11.361}, "sites": [["Fr", "8c", 0.25, 0.25, 0.25], ["Na", "4a", 0, 0, 0], ["Cm", "4b", 0.5, 0.5, 0.5], ["Br", "24e", 0.2509, 0, 0]], "relaxed_in": "r²SCAN+rVV10", "starting_structure": "a guess, made by putting other elements into another crystal's structure, with its cell estimated from like compounds, by learned potentials and a fit to DFT's volumes"}, "values": {"magnetic_order": "ferromagnetic", "kind_of_order_is_decided_in_this_method": false, "net_moment_μB_per_formula_unit": 7.0, "magnetisation_T": 0.22, "site_moments_μB": {"Cm": 6.72}, "with_spin_orbit": {"sizes_of_spin_moments_μB": {"Cm": 6.56}, "net_spin_moment_μB_per_formula_unit": 6.84}, "without_it_on_the_same_k_points": {"sizes_of_spin_moments_μB": {"Cm": 6.72}, "net_spin_moment_μB_per_formula_unit": 7.0}, "list_of_orders": [{"order": "spins opposed in 2/3 of the Cm–Cm pairs at 8.03 Å", "energy_meV_per_magnetic_atom": -0.2}, {"order": "spins opposed in half of the Cm–Cm pairs at 8.03 Å", "energy_meV_per_magnetic_atom": -0.2}, {"order": "parallel spins", "energy_meV_per_magnetic_atom": 0}]}, "ground_state": {"method": "r²SCAN+rVV10", "program": "dft", "energy_above_hull_meV_per_atom": 0}, "notes_on_the_results": {"notes": ["By their coarse meshes of k-points, the list's energies can be several meV off.", "The magnetic order is undecided, since the lowest states are too close to rank with confidence. One of them has opposed spins and no net moment, and the values are for another. The spins lie 8.0 Å or more apart and hardly couple, so they would be paramagnetic at all but the lowest temperatures.", "No state is clearly lower than this one, of those found from three collinear starts. The list's distances and energies, per Cm, are from rougher runs with fewer k-points, on the structure relaxed from parallel spins. With the full k-points, and relaxed only where that promised a gain, the best other state lies 0.2 meV per Cm lower. That is so slight that parallel spins are shown by convention. The gap depends on the order: in r²SCAN+rVV10 and on the same k-points, another state, with opposed spins and no net moment, has a gap that is 0.09 eV wider."]}}